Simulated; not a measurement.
{"property": "segregation of a dopant, solute or vacancy to a planar fault", "host": "Si", "host_structure": "diamond-cubic", "fault": "extrinsic stacking fault on (1 1 1)", "guest": "Sb on a site of Si, neutral, with its carrier, as in a heavily doped crystal", "series": ["Guests on sites of Si at the extrinsic stacking fault on (1 1 1) in diamond-cubic Si"], "definition": "A segregation energy is that of the cell with the guest at a site, less that with it at the reference, 14.5 Å from the fault's middle. A negative one means that the fault binds the guest. The record is for this charge alone, which needn't be the stable one. The dopant's carrier stays in the cell, at 2.1×10²⁰ per cm³, so a shallow one stands for a heavily doped crystal, and not for a lone neutral dopant.", "method": "r²SCAN in VASP 6.6.1, with plane waves and PAW, in a fixed periodic cell of 240 sites, in which the faults lie 31 Å apart and the guest 13.3 Å from its images. The learned potential PET-MAD, which knows no charge, relaxed 24 starts, with the guest or its neighbours pushed off each site. r²SCAN relaxed every atom, from each ideal site, shaken and without symmetry. It took the PAW files Si and Sb_GW, and our own optimiser moved the atoms. Any Bader charges are critic2's, on VASP's grid, and any moments are within the PAW spheres. The plane waves had a cutoff of 350 eV, with Gaussian smearing of 0.05 eV, and energies are taken to zero width. It was relaxed on 3×3×1 k-points, and its energy is on 5×5×2. Each final structure was run with and without spin, on the coarser mesh, unless it had closed shells and a gap of over 0.4 eV, and the lower state kept. HSE06 and PBEsol repeated the main sites as single points on r²SCAN's structures, at 350 and 350 eV. The structures were scaled by 0.999 for PBEsol, which brings the pure host to that functional's own volume. HSE06 began from r²SCAN's spin, at the one k-point (¼, ¼, ¼) and with a coarser grid for the orbitals, and its energies add r²SCAN's change from those to its own mesh and grid. There is no spin–orbit coupling, and no vibration or temperature. Neighbours are listed out to 2.87 Å, or to 1.22 times the nearest one's distance if that is more. The clean fault's and the perfect crystal's values are from smaller cells, with their own meshes and cutoffs.", "known_errors": "No segregation energy has been checked against a measurement. Wider or longer cells moved ten guests' energies by 0.003 eV (3%) on average, and at most by 0.019. A search with about three times the starts, and harder shakes, changed one of 32 cases drawn at random by over 0.01 eV: an interstitial H, by 0.08. None of those guests had a lone pair. Any checks and tests that are quoted were made in another program, our DFT code, on like cells. On 33 cases in semiconductors, the two programs' segregation energies differed on average by 0.005 eV (2%) in r²SCAN and 0.004 (2%) in HSE06, and at most by 0.04 of 1.5 eV.", "doubts": ["Some of these results are doubtful; see the notes after them."], "segregation_energy_on_the_site_nearest_the_fault's_middle_eV": {"r2SCAN": 0.003, "HSE06": 0.002, "PBEsol": 0.003}, "agreement": "Every method is within 0.01 of zero.", "lowest_site_near_the_fault": {"height_ang": -4.34, "segregation_energy_eV": {"r2SCAN": -0.038, "HSE06": -0.032, "PBEsol": -0.035}}, "sites": [{"height_ang": -1.18, "segregation_energy_eV": {"r2SCAN": 0.003, "HSE06": 0.002, "PBEsol": 0.003}, "r2SCAN": {"without_the_guest": {"stacking": "cubic", "neighbours_ang": "4 Si at 2.355"}, "neighbours_ang": "1 Si at 2.557, 3 Si at 2.563", "move_off_the_site_ang": 0.0, "bader_charge_e": -0.4, "segregation_on_the_coarser_mesh_eV": -0.017}}, {"height_ang": -1.96, "segregation_energy_eV": {"r2SCAN": -0.034, "HSE06": -0.028, "PBEsol": -0.031}, "r2SCAN": {"without_the_guest": {"stacking": "hexagonal", "neighbours_ang": "3 Si at 2.356, 1 Si at 2.374"}, "neighbours_ang": "3 Si at 2.562, 1 Si at 2.576", "move_off_the_site_ang": 0.0, "bader_charge_e": -0.4, "segregation_on_the_coarser_mesh_eV": -0.061}}, {"height_ang": -4.34, "segregation_energy_eV": {"r2SCAN": -0.038, "HSE06": -0.032, "PBEsol": -0.035}, "r2SCAN": {"without_the_guest": {"stacking": "hexagonal", "neighbours_ang": "3 Si at 2.357, 1 Si at 2.374"}, "neighbours_ang": "3 Si at 2.562, 1 Si at 2.576", "move_off_the_site_ang": 0.0, "bader_charge_e": -0.4, "segregation_on_the_coarser_mesh_eV": -0.059}}, {"height_ang": -5.13, "segregation_energy_eV": {"r2SCAN": -0.013}, "r2SCAN": {"without_the_guest": {"stacking": "cubic", "neighbours_ang": "4 Si at 2.356"}, "neighbours_ang": "4 Si at 2.563", "move_off_the_site_ang": 0.0, "bader_charge_e": -0.4, "segregation_on_the_coarser_mesh_eV": -0.023}}, {"height_ang": -13.76, "segregation_energy_eV": {"r2SCAN": 0.0}, "r2SCAN": {"without_the_guest": {"stacking": "cubic", "neighbours_ang": "4 Si at 2.355"}, "neighbours_ang": "4 Si at 2.562", "move_off_the_site_ang": 0.0, "bader_charge_e": -0.4, "segregation_on_the_coarser_mesh_eV": 0.0}}, {"height_ang": 14.54, "role": "the reference", "stands_at_eV": 0.0, "r2SCAN": {"without_the_guest": {"stacking": "cubic", "neighbours_ang": "4 Si at 2.355"}, "neighbours_ang": "4 Si at 2.562", "move_off_the_site_ang": 0.0, "bader_charge_e": -0.4}}], "relaxation_volume_at_the_reference_from_the_cell's_pressure_r2SCAN_ang3": 9.6, "clean_fault_r2SCAN": {"energy_mJ_per_m2": 42.3, "expansion_along_the_normal_ang": 0.036, "volume_for_each_site_ang3": 20.15}, "perfect_crystal_r2SCAN": {"space_group": "Fd-3m (227)", "unstrained_cell_to_which_the_indices_refer": {"a_ang": 5.44, "b_ang": 5.44, "c_ang": 5.44, "alpha": 90.0, "beta": 90.0, "gamma": 90.0}, "bulk_modulus_at_fixed_shape_and_sites_GPa": 98, "unstrained_gap_on_its_own_denser_mesh_eV": 0.78}, "structures_r2SCAN": {"about": "The atoms are those nearest the guest, in Å from it, with z along the fault's normal.", "cell_ang": [[11.54, -6.663, 0.0], [0.0, 13.325, 0.0], [0.0, 0.0, 31.444]], "at_a_height_of_-1.18_ang": ["Sb 0.000 0.000 0.000", "Si 0.000 0.000 2.557", "Si -2.092 -1.208 -0.854", "Si 2.093 -1.208 -0.854", "Si 0.000 2.416 -0.854", "Si -1.957 3.367 0.008", "Si 1.957 3.367 0.009", "Si 3.895 0.011 0.009", "Si -1.938 -3.378 0.008", "Si 1.938 -3.378 0.009", "Si -3.895 0.011 0.008", "Si 1.957 1.130 3.174", "Si 0.000 -2.260 3.174", "Si -1.957 1.130 3.174", "Si 1.945 -1.123 -3.207", "Si -1.945 -1.123 -3.208", "Si 0.000 2.246 -3.208", "Si 0.000 0.000 -3.933"], "at_the_reference": ["Sb 0.000 0.000 0.000", "Si 2.092 1.208 -0.853", "Si 0.000 -2.416 -0.853", "Si -2.092 1.209 -0.852", "Si 0.000 0.000 2.564", "Si 1.956 -3.366 0.010", "Si 1.938 3.378 0.010", "Si 3.894 -0.010 0.010", "Si -1.956 -3.366 0.010", "Si -3.894 -0.010 0.010", "Si -1.938 3.378 0.010", "Si 0.000 -2.239 -3.189", "Si -1.939 1.120 -3.188", "Si 1.940 1.120 -3.189", "Si -1.957 -1.129 3.177", "Si 1.957 -1.130 3.177", "Si 0.000 2.260 3.177"]}, "notes_on_the_results": {"doubts": ["In HSE06 a structure had a closed gap at its one k-point."]}, "run_times": ["r²SCAN relaxation of the perfect crystal, in VASP (2 atoms): 40 s on 16 vCPUs (AMD EPYC).", "r²SCAN relaxation of a fault, with single points of it and of the perfect crystal, in VASP (20 atoms): 206 s on 32 vCPUs (AMD EPYC).", "a search of a guest's sites and forms on the learned potential PET-MAD (240 atoms): 135 s on 16 vCPUs (AMD EPYC).", "r²SCAN runs of the wide cell without a guest, in VASP, 2 runs (240 atoms): 3,563 to 6,379 s each on 32 vCPUs (AMD EPYC).", "r²SCAN relaxation and single point of a guest at one site, in VASP, 6 runs (240 atoms): 10,482 to 20,848 s each on 32 vCPUs (AMD EPYC).", "HSE06 single points on r²SCAN's structures, in VASP, 4 runs (240 atoms): 1,725 to 3,209 s each on 32 vCPUs (AMD EPYC, Intel Xeon).", "PBEsol search for the perfect crystal's volume, in VASP (2 atoms): 10 s on 16 vCPUs (Intel Xeon).", "PBEsol single points on r²SCAN's structures, in VASP, 4 runs (240 atoms): 5,870 to 6,998 s each on 32 vCPUs (AMD EPYC)."]}